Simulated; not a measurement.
{"material": "amorphous Si₇₄Al₂₁Ti₅ oxynitride with 17% N", "family": "silicate, aluminate and oxynitride glasses", "design": {"Al": 21, "Mg": 0, "Sr": 0, "La": 0, "Y": 0, "Sc": 0, "Ta": 0, "Ti": 5, "nitrogen": 17}, "nominal_atomic_percent": {"Si": 26.94, "Al": 7.65, "Ti": 1.82, "O": 52.78, "N": 10.81}, "method": "One small cell of this glass, which a learned potential quenched from the melt. r²SCAN in the DFT code relaxed the atoms without spin, in a cell whose volume the potential had set, and HSE06 was run on the result. A gap lies between a cell's highest filled and lowest empty levels at Γ, so tail and defect states count. The formation energy is from the elements' crystals and O₂ and N₂ molecules, with no correction. The quench is many orders of magnitude faster than any real melt's, and the glass has no hydrogen or pores, so a deposited film may be denser or lighter. This composition may crystallise, unmix or lose nitrogen when it is really melted.", "check_against_measurements": "None of these values has been checked against measurements.", "atoms_in_the_cell": {"Al": 6, "N": 8, "O": 41, "Si": 21, "Ti": 1}, "shows_crystalline_order": false, "formation_energy_ev_per_atom": -2.595, "r2scan_gap_ev": 2.896, "hse06_gap_ev": 4.15, "relaxation": {"converged": true, "steps": 11, "energy_change_ev": -0.137, "largest_force_left_ev_per_angstrom": 0.014}, "structure_from_the_learned_potential": {"cubic_cell_side_angstrom": 10.155, "positions_angstrom": {"Al": [[2.998, 3.141, 9.377], [1.654, 6.162, 1.105], [8.184, 3.718, 3.141], [8.316, 9.719, 5.655], [4.792, 1.36, 0.304], [6.224, 5.161, 1.403]], "N": [[7.021, 3.149, 4.568], [2.197, 4.658, 2.301], [8.006, 0.386, 3.985], [9.417, 9.829, 7.143], [7.296, 8.77, 8.734], [5.154, 0.811, 4.536], [5.343, 8.751, 0.133], [4.702, 9.683, 7.37]], "O": [[4.012, 4.299, 8.577], [3.518, 2.458, 3.447], [2.71, 10.135, 3.541], [7.662, 7.209, 0.795], [7.723, 5.402, 2.458], [1.311, 3.096, 9.439], [5.087, 7.408, 2.698], [6.352, 4.593, 7.024], [0.003, 6.452, 1.679], [3.695, 1.466, 8.988], [1.929, 0.078, 7.598], [3.455, 6.773, 4.861], [0.154, 9.791, 2.869], [6.714, 4.362, 9.994], [10.093, 4.719, 7.868], [4.616, 0.598, 1.829], [5.129, 6.139, 0.424], [6.364, 1.758, 9.895], [0.244, 2.171, 7.285], [5.07, 4.341, 2.433], [4.494, 3.883, 5.406], [5.483, 8.378, 5.103], [0.825, 0.715, 5.231], [1.363, 8.388, 4.901], [7.942, 8.088, 6.219], [3.332, 1.77, 6.329], [0.977, 5.936, 4.385], [8.797, 2.845, 9.305], [7.773, 2.881, 1.667], [5.972, 5.825, 4.682], [6.852, 0.56, 6.148], [2.91, 7.426, 1.198], [9.621, 7.273, 8.296], [3.715, 2.845, 0.829], [1.621, 6.58, 6.87], [1.485, 6.031, 9.521], [7.971, 9.723, 1.268], [1.887, 3.613, 4.906], [8.482, 7.97, 3.109], [9.869, 3.843, 3.423], [5.219, 7.019, 8.018]], "Si": [[8.643, 6.745, 2.04], [3.425, 0.674, 7.566], [3.286, 2.908, 5.163], [0.666, 6.16, 8.159], [4.504, 7.504, 1.121], [8.67, 9.581, 2.763], [3.607, 3.738, 2.212], [1.877, 6.902, 5.29], [4.037, 0.821, 3.272], [1.232, 9.775, 4.099], [8.635, 8.407, 7.679], [0.014, 3.219, 8.501], [7.146, 8.692, 0.28], [6.052, 4.359, 5.42], [0.562, 0.64, 6.866], [4.975, 7.051, 4.314], [5.563, 8.541, 8.501], [7.474, 2.875, 0.087], [6.798, 1.445, 4.601], [5.442, 9.811, 5.807], [1.147, 4.481, 3.689]], "Ti": [[5.5, 5.247, 8.533]]}}, "structure_relaxed_by_dft": {"cubic_cell_side_angstrom": 10.155, "positions_angstrom": {"Al": [[2.983, 3.202, 9.34], [1.632, 6.178, 1.105], [8.216, 3.704, 3.132], [8.273, 9.622, 5.649], [4.806, 1.483, 0.291], [6.228, 5.197, 1.405]], "N": [[7.047, 3.138, 4.571], [2.206, 4.69, 2.327], [8.019, 0.351, 4.001], [9.446, 9.753, 7.05], [7.308, 8.765, 8.77], [5.163, 0.79, 4.509], [5.352, 8.695, 0.163], [4.688, 9.682, 7.388]], "O": [[4.021, 4.34, 8.535], [3.504, 2.467, 3.448], [2.739, 10.112, 3.488], [7.622, 7.181, 0.839], [7.725, 5.385, 2.486], [1.307, 3.077, 9.357], [5.066, 7.371, 2.711], [6.373, 4.6, 7.024], [10.133, 6.437, 1.667], [3.711, 1.516, 8.972], [1.906, 0.121, 7.631], [3.438, 6.725, 4.852], [0.174, 9.775, 2.873], [6.736, 4.403, 10.0], [10.098, 4.73, 7.815], [4.654, 0.691, 1.803], [5.053, 6.101, 0.446], [6.376, 1.818, 9.87], [0.175, 2.166, 7.224], [5.099, 4.322, 2.432], [4.515, 3.843, 5.429], [5.434, 8.376, 5.104], [0.884, 0.728, 5.21], [1.393, 8.394, 4.891], [7.853, 8.039, 6.284], [3.323, 1.764, 6.323], [0.939, 5.942, 4.409], [8.802, 2.877, 9.273], [7.826, 2.873, 1.649], [5.962, 5.811, 4.695], [6.836, 0.525, 6.136], [2.876, 7.448, 1.22], [9.612, 7.264, 8.327], [3.719, 2.937, 0.794], [1.611, 6.617, 6.881], [1.498, 5.996, 9.517], [7.985, 9.703, 1.287], [1.899, 3.642, 4.945], [8.507, 7.958, 3.144], [9.895, 3.821, 3.433], [5.236, 7.017, 8.05]], "Si": [[8.635, 6.733, 2.072], [3.411, 0.683, 7.58], [3.284, 2.903, 5.166], [0.661, 6.163, 8.158], [4.468, 7.478, 1.142], [8.693, 9.561, 2.773], [3.613, 3.776, 2.218], [1.87, 6.903, 5.304], [4.046, 0.843, 3.242], [1.265, 9.78, 4.088], [8.632, 8.384, 7.685], [10.154, 3.228, 8.433], [7.141, 8.674, 0.313], [6.06, 4.345, 5.429], [0.549, 0.639, 6.834], [4.951, 7.032, 4.329], [5.574, 8.531, 8.539], [7.504, 2.913, 0.072], [6.819, 1.428, 4.616], [5.408, 9.81, 5.808], [1.154, 4.493, 3.716]], "Ti": [[5.526, 5.25, 8.547]]}}, "run_times": ["a learned potential's quench at 7 K/ps in LAMMPS, 4 melts to a run, 4 runs (398 to 401 atoms): 4,275 to 4,811 s each on 4 vCPUs (AMD EPYC).", "a learned potential's quench of 6 small cells in LAMMPS (77 atoms): 258 s on 4 vCPUs (AMD EPYC).", "r²SCAN relaxation, 6 runs (77 to 82 atoms): 24 to 71 s each on 16 vCPUs (AMD EPYC, Intel Xeon).", "r²SCAN single point, 6 runs (77 to 82 atoms): 5 to 9 s each on 16 vCPUs (AMD EPYC, Intel Xeon).", "HSE06 single point, 6 runs (77 to 82 atoms): 17 to 28 s each on 16 vCPUs (AMD EPYC, Intel Xeon)."]}